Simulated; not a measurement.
{"material": "P-4m2 Si₃Ge(112) [diamond structure (110)] on Fm-3m BaF₂(110)", "family": "junctions of semiconductors and insulators", "design": {"substrate": "BaF2", "film": "Si3Ge", "fit": 1}, "method": "One abrupt interface between two stoichiometric slabs in vacuum, at 0 K, with the film strained to the substrate. Indices are on the axes of each space group's standard setting. Each crystal was relaxed beforehand in r²SCAN+rVV10 in VASP. The learned potential PET-MAD ranked its faces and endings, and with D3 chose the arrangement, and but for magnetic metals and some other magnets set the film's thinning and inner displacements and each slab's far face, which DFT holds as they are. r²SCAN+rVV10 in our DFT code (PAW, 480 eV, dipole correction) relaxed up to 6 Å on each side of the interface, and the same atoms of each slab alone, for up to three pairs of endings. The values are those of the pair with the highest work of separation less the cost of its two cuts, which is the potential's less what the bare slabs gain in DFT. Band edges are those of the unstrained bulk crystals in HSE06, plus any spin–orbit shift from r²SCAN in VASP, lined up by the atoms' potentials in each slab's middle, and followed to the interface along any field there.", "check_against_measurements": {"summary": "The valence offsets were compared with published measurements on 103 pairs, whatever face was measured, and the conduction offsets on 40, many of them derived from measured gaps. They were 0.91 and 0.93 eV off (root mean square). Half of the valence offsets were within 0.38 eV, but 19 missed by over 1 eV, and the worst by 3.9 eV. Sorted afterwards, those with a face that is said to be made neutral by a partly filled plane, or with a warning of a field, did no better than predicting no change, and those with a gap of over 6 eV were about 1.2 eV off. The work and the dipole are unchecked. About a fifth of the library was added after this comparison: most of its magnets, ordered alloys and semimetals, every crystal of over 24 atoms, and those with Pr, Nd or a noble gas.", "properties": {"valence offset": {"bar": "missed, with a mean error in a change of 0.92 eV, against a bar of 0.35 and 1.76 for predicting no change", "least_change_taken_as_resolved": "0.95 eV"}, "conduction offset": {"bar": "missed, with a mean error in a change of 0.70 eV, against a bar of 0.35 and 1.42 for predicting no change", "least_change_taken_as_resolved": "0.95 eV"}}}, "known_limit": "Our DFT code often warns that a k-mesh, which is shifted off Γ, lacks the crystal's symmetry. For 107 bulk crystals with that warning, the HSE06 gaps were within 0.1 eV of VASP's. Its effect on the slabs is untested.", "warnings": ["Si₃Ge is a small ordered cell, which stands for a crystal whose mixed atoms are usually disordered. Its gap and band edges may differ from a random one's by a few tenths of an eV.", "Nothing tests how far the two crystals would react in time, or whether this interface could be grown. Other faces, endings or oxygen contents can give very different values."], "caution": "Some of these results are doubtful; see the notes after them.", "substrate": {"formula": "BaF2", "space_group": "Fm-3m", "lattice_lengths_A": [6.155, 6.155, 6.155], "face": "(110)", "cells_in_the_ending": 1, "outer_planes_before_relaxing": "BaF₂, BaF₂ at 2.2 Å", "on_the_relaxed_bare_face": "each element's outermost atom lies at a depth of 0.0 Å for F and 0.1 Å for Ba", "hse06_gap_eV": 8.84, "r2scan_rvv10_gap_without_spin_orbit_coupling_eV": 7.31, "spin_orbit_coupling_included": true, "bare_ionisation_energy_eV": 8.22, "bare_electron_affinity_eV": -0.61}, "film": {"formula": "Si3Ge", "space_group": "P-4m2", "lattice_lengths_A": [3.868, 3.868, 5.496], "face": "(112)", "cells_in_the_ending": 1, "outer_planes_before_relaxing": "Si₃Ge, Si₃Ge at 2.0 Å", "on_the_relaxed_bare_face": "each element's outermost atom lies at a depth of 0.0 Å for Ge and 0.2 Å for Si", "note": "The lattice lengths are the unstrained crystal's, and the bare levels the strained film's.", "hse06_gap_eV": 0.82, "r2scan_rvv10_gap_without_spin_orbit_coupling_eV": 0.47, "spin_orbit_coupling_included": true, "bare_ionisation_energy_eV": 5.23, "bare_electron_affinity_eV": 4.41}, "fit": "2 cells of Si₃Ge(112) on 3 of BaF₂(110), with [11-1] along [1-1-2], in 80.4 Å² and 185 atoms; the film is strained by −2.5% and −2.8% in the plane and +1.8% along its normal", "values": {"valence_offset_eV": 5.73, "conduction_offset_eV": -2.28, "work_of_separation_J_per_m2": 0.5, "shortest_distance_across_A": 1.69, "interface_dipole_eV": 2.74, "alignment": "straddling (type I), with the lower conduction edge in Si₃Ge and the higher valence edge in Si₃Ge"}, "standard_errors": {}, "definitions": {"valence_offset_eV": "The film's valence edge less the substrate's.", "conduction_offset_eV": "The film's conduction edge less the substrate's.", "work_of_separation_J_per_m2": "The energy to part the interface into two relaxed slabs, with the film still strained.", "shortest_distance_across_A": "The shortest distance between an atom of the substrate and one of the film.", "interface_dipole_eV": "How far joining raises the film's levels against the substrate's, from where a common vacuum level puts them."}, "search": ["the learned potential PET-MAD, with D3's dispersion, relaxed 32 placings, and has a work of separation of 0.53 J/m² for this one", "BaF₂ ends, before relaxing and in one cell of its face, in BaF₂, BaF₂ at 2.2 Å", "Si₃Ge ends, before relaxing and in one cell of its face, in Si₃Ge, Si₃Ge at 2.0 Å", "Si₃Ge's indices are on its ordered cell's axes, and its (112) is the (110) face of its parent diamond structure", "the far face of Si₃Ge, away from the interface, is capped with hydrogen, which the count of atoms includes"], "other_endings": [], "bonding": "shortest distance across 1.69 Å (Si–F, the film's atom first); contacts within 1.17 times their covalent radii and 0.7 Å of both atoms' shortest: Si–F 1.2 per nm² at 1.69 Å, Ge–Ba 1.2 per nm² at 3.45 Å, Si–Ba 6.2 per nm² at 3.47–3.74 Å", "structure": {"cell_A": [[4.352, 6.155, 0.0], [-8.705, 6.155, 0.0], [0.0, 0.0, 57.6]], "symbols": "Ba F F Ba F F Ba F F Ba F F Ba F F Ba F F Ba F F Ba F F Ba F F Ba F F Ba F F Ba F F Ba F F Ba F F Ba F F Ba F F Ba F F Ba F F Ba F F Ba F F Ba F F Ba F F Ba F F Ba F F Ba F F Ba F F Ba F F Si Ge Si Si Si Ge Si Si Si Ge Si Si Si Ge Si Si Si Ge Si Si Si Ge Si Si Si Ge Si Si Si Ge Si Si Si Ge Si Si Si Ge Si Si Si Ge Si Si Si Ge Si Si H H H H Si Ge Si Si Si Ge Si Si Si Ge Si Si Si Ge Si Si Si Ge Si Si Si Ge Si Si Si Ge Si Si Si Ge Si Si Si Ge Si Si Si Ge Si Si Si Ge Si Si Si Ge Si Si H H H H", "substrate_atoms": 81, "positions_from_the_learned_potential_A": [[-4.35, 6.16, 7.22], [-2.18, 7.58, 7.14], [-6.53, 4.73, 7.13], [-2.18, 9.23, 9.2], [-4.35, 10.78, 9.27], [-4.35, 7.68, 9.27], [-4.35, 6.16, 11.47], [-2.18, 7.7, 11.44], [-2.18, 10.77, 11.44], [-2.18, 9.23, 13.64], [-4.35, 10.77, 13.64], [-4.35, 7.69, 13.64], [-4.35, 6.16, 15.81], [-2.18, 7.69, 15.81], [-6.53, 4.62, 15.81], [-2.18, 9.23, 17.99], [-4.35, 10.77, 17.99], [-4.35, 7.69, 17.99], [-4.37, 6.16, 20.15], [-2.18, 7.69, 20.17], [-6.56, 4.65, 20.16], [-2.19, 9.22, 22.24], [-4.32, 10.81, 22.57], [-4.35, 7.73, 22.33], [-4.21, 6.33, 24.53], [-2.2, 7.85, 24.39], [-6.56, 4.75, 26.31], [4.35, 6.16, 7.22], [-6.53, 7.58, 7.14], [2.18, 4.73, 7.13], [2.17, 3.08, 9.2], [-0.0, 4.63, 9.27], [0.0, 1.53, 9.27], [4.35, 6.16, 11.47], [-6.53, 7.7, 11.44], [2.18, 4.61, 11.44], [-6.53, 9.23, 13.64], [0.0, 4.62, 13.64], [0.0, 1.54, 13.64], [0.0, 0.0, 15.81], [-6.53, 7.69, 15.81], [2.18, 4.62, 15.81], [2.18, 3.08, 17.99], [0.0, 4.62, 17.99], [-0.0, 1.54, 17.99], [-0.02, 0.02, 20.16], [-6.55, 7.71, 20.22], [2.21, 4.6, 20.24], [2.16, 3.05, 22.41], [0.06, 4.64, 22.37], [-0.02, 1.54, 22.4], [-0.08, 0.11, 24.58], [-6.54, 7.4, 24.4], [2.06, 4.59, 24.76], [-0.0, 6.16, 7.22], [2.18, 7.58, 7.14], [-2.18, 4.73, 7.13], [-2.18, 3.08, 9.2], [-4.35, 4.63, 9.27], [0.0, 7.68, 9.27], [-0.0, 6.16, 11.47], [-2.18, 1.55, 11.44], [-2.18, 4.61, 11.44], [-2.18, 3.08, 13.64], [-4.35, 4.62, 13.64], [-0.0, 7.69, 13.64], [0.0, 6.16, 15.81], [-2.18, 1.54, 15.81], [-2.18, 4.62, 15.81], [-2.18, 3.08, 17.99], [-4.35, 4.62, 17.99], [0.0, 7.69, 17.99], [0.01, 6.14, 20.15], [-2.18, 1.54, 20.19], [-2.2, 4.63, 20.21], [-2.2, 3.11, 22.39], [-4.53, 4.72, 22.5], [-0.03, 7.73, 22.3], [-0.08, 6.26, 24.46], [2.16, 7.55, 24.4], [-2.19, 4.88, 24.23], [-2.73, 3.94, 49.28], [-0.53, 4.75, 49.27], [1.64, 7.79, 49.25], [-0.56, 7.09, 49.25], [2.7, 7.03, 47.32], [-3.78, 4.73, 47.31], [-1.62, 7.8, 47.29], [0.53, 4.0, 47.28], [-0.57, 7.03, 45.35], [1.64, 7.81, 45.34], [-0.53, 4.72, 45.33], [-2.73, 4.0, 45.31], [0.52, 3.95, 43.39], [-1.62, 7.81, 43.37], [-3.8, 4.72, 43.36], [2.7, 7.07, 43.35], [-2.74, 3.96, 41.41], [-0.53, 4.74, 41.4], [1.64, 7.8, 41.39], [-0.56, 7.08, 41.37], [2.71, 7.04, 39.44], [-3.79, 4.74, 39.43], [-1.62, 7.81, 39.42], [0.54, 4.01, 39.4], [-0.55, 7.05, 37.47], [1.66, 7.83, 37.45], [-0.53, 4.74, 37.44], [-2.72, 4.02, 37.43], [0.54, 3.98, 35.49], [-1.6, 7.83, 35.48], [-3.78, 4.75, 35.47], [2.72, 7.1, 35.46], [-2.72, 3.99, 33.52], [-0.51, 4.76, 33.51], [1.66, 7.83, 33.5], [-0.54, 7.11, 33.48], [2.72, 7.08, 31.58], [-3.76, 4.74, 31.5], [-1.61, 7.8, 31.5], [0.56, 4.05, 31.49], [-0.68, 7.02, 29.46], [1.68, 7.61, 29.5], [-0.52, 4.69, 29.5], [-2.68, 3.87, 29.53], [-0.0, 3.77, 27.38], [-1.35, 7.82, 27.25], [-3.63, 4.81, 27.66], [2.83, 5.97, 28.01], [-3.48, 4.48, 50.45], [0.27, 4.22, 50.47], [2.36, 7.25, 50.44], [-1.3, 7.63, 50.43], [-7.08, 7.02, 49.28], [-4.88, 7.83, 49.27], [-2.71, 10.87, 49.25], [-4.92, 10.17, 49.25], [-1.65, 10.11, 47.32], [0.57, 1.65, 47.31], [2.73, 4.72, 47.29], [-3.82, 7.08, 47.28], [-4.92, 10.11, 45.35], [-2.71, 10.89, 45.34], [-4.89, 7.8, 45.33], [-7.08, 7.08, 45.31], [-3.83, 7.03, 43.39], [2.73, 4.73, 43.37], [0.55, 1.64, 43.36], [-1.65, 10.15, 43.35], [-7.09, 7.04, 41.41], [-4.88, 7.81, 41.4], [-2.71, 10.88, 41.39], [-4.91, 10.16, 41.37], [-1.65, 10.12, 39.44], [0.57, 1.66, 39.43], [2.73, 4.73, 39.42], [-3.82, 7.09, 39.4], [-4.91, 10.13, 37.47], [-2.69, 10.9, 37.45], [-4.88, 7.82, 37.44], [-7.08, 7.1, 37.43], [-3.81, 7.06, 35.49], [2.75, 4.76, 35.48], [0.57, 1.67, 35.47], [-1.63, 10.18, 35.46], [-7.07, 7.07, 33.52], [-4.86, 7.84, 33.51], [-2.69, 10.91, 33.5], [-4.89, 10.19, 33.48], [-1.63, 10.12, 31.56], [0.6, 1.69, 31.55], [2.75, 4.78, 31.57], [-3.84, 7.15, 31.44], [-4.94, 10.46, 29.53], [-2.63, 10.95, 29.57], [-4.91, 8.1, 29.49], [-7.03, 7.14, 29.54], [-3.38, 7.03, 28.09], [2.35, 3.96, 26.69], [0.03, 1.54, 28.03], [-1.46, 10.19, 27.62], [0.87, 1.4, 50.45], [-4.08, 7.3, 50.47], [-1.99, 10.32, 50.44], [3.05, 4.55, 50.43]], "relaxed_positions_A": [[-4.35, 6.16, 7.22], [-2.18, 7.58, 7.14], [-6.53, 4.73, 7.13], [-2.18, 9.23, 9.2], [-4.35, 10.78, 9.27], [-4.35, 7.68, 9.27], [-4.35, 6.16, 11.47], [-2.18, 7.7, 11.44], [-2.18, 10.77, 11.44], [-2.18, 9.23, 13.64], [-4.35, 10.77, 13.64], [-4.35, 7.69, 13.64], [-4.35, 6.16, 15.81], [-2.18, 7.69, 15.81], [-6.53, 4.62, 15.81], [-2.18, 9.23, 17.99], [-4.35, 10.77, 17.99], [-4.35, 7.69, 17.99], [-4.37, 6.16, 20.16], [-2.18, 7.69, 20.14], [-6.56, 4.64, 20.12], [-2.18, 9.22, 22.23], [-4.31, 10.82, 22.54], [-4.35, 7.75, 22.28], [-4.22, 6.32, 24.5], [-2.21, 7.83, 24.3], [-6.57, 4.74, 26.3], [4.35, 6.16, 7.22], [-6.53, 7.58, 7.14], [2.18, 4.73, 7.13], [2.17, 3.08, 9.2], [-0.0, 4.63, 9.27], [0.0, 1.53, 9.27], [4.35, 6.16, 11.47], [-6.53, 7.7, 11.44], [2.18, 4.61, 11.44], [-6.53, 9.23, 13.64], [0.0, 4.62, 13.64], [0.0, 1.54, 13.64], [0.0, 0.0, 15.81], [-6.53, 7.69, 15.81], [2.18, 4.62, 15.81], [2.18, 3.08, 17.99], [0.0, 4.62, 17.99], [0.0, 1.54, 17.99], [-0.02, 0.02, 20.19], [-6.55, 7.7, 20.18], [2.21, 4.59, 20.21], [2.16, 3.06, 22.41], [0.08, 4.64, 22.36], [-0.03, 1.55, 22.37], [-0.1, 0.11, 24.6], [-6.55, 7.36, 24.29], [2.1, 4.57, 24.66], [-0.0, 6.16, 7.22], [2.18, 7.58, 7.14], [-2.18, 4.73, 7.13], [-2.18, 3.08, 9.2], [-4.35, 4.63, 9.27], [0.0, 7.68, 9.27], [-0.0, 6.16, 11.47], [-2.18, 1.55, 11.44], [-2.18, 4.61, 11.44], [-2.18, 3.08, 13.64], [-4.35, 4.62, 13.64], [0.0, 7.69, 13.64], [0.0, 6.16, 15.81], [-2.18, 1.54, 15.81], [-2.18, 4.62, 15.81], [-2.18, 3.08, 17.99], [-4.35, 4.62, 17.99], [0.0, 7.69, 17.99], [0.01, 6.13, 20.17], [-2.18, 1.54, 20.15], [-2.2, 4.62, 20.18], [-2.2, 3.1, 22.38], [-4.53, 4.71, 22.44], [-0.03, 7.72, 22.28], [-0.08, 6.24, 24.52], [2.15, 7.52, 24.32], [-2.2, 4.92, 24.11], [-2.65, 3.97, 49.23], [-0.45, 4.78, 49.22], [1.72, 7.82, 49.2], [-0.49, 7.12, 49.19], [2.78, 7.06, 47.26], [-3.71, 4.76, 47.26], [-1.54, 7.83, 47.24], [0.61, 4.03, 47.23], [-0.49, 7.06, 45.3], [1.72, 7.84, 45.28], [-0.46, 4.75, 45.27], [-2.65, 4.03, 45.26], [0.6, 3.98, 43.33], [-1.54, 7.84, 43.32], [-3.73, 4.75, 43.31], [2.78, 7.1, 43.29], [-2.66, 3.99, 41.36], [-0.45, 4.77, 41.35], [1.72, 7.83, 41.33], [-0.48, 7.11, 41.32], [2.78, 7.07, 39.39], [-3.71, 4.77, 39.37], [-1.54, 7.84, 39.36], [0.61, 4.04, 39.35], [-0.48, 7.08, 37.41], [1.74, 7.86, 37.4], [-0.45, 4.77, 37.39], [-2.65, 4.05, 37.37], [0.62, 4.01, 35.44], [-1.52, 7.86, 35.43], [-3.71, 4.78, 35.42], [2.8, 7.13, 35.4], [-2.64, 4.02, 33.47], [-0.43, 4.79, 33.45], [1.74, 7.86, 33.44], [-0.46, 7.14, 33.43], [2.79, 7.1, 31.54], [-3.69, 4.78, 31.44], [-1.49, 7.82, 31.41], [0.6, 4.08, 31.43], [-0.45, 7.06, 29.4], [1.92, 7.72, 29.42], [-0.38, 4.72, 29.37], [-2.58, 3.99, 29.45], [-0.03, 3.79, 27.18], [-1.35, 7.84, 27.3], [-3.64, 4.76, 27.54], [2.9, 5.86, 27.9], [-3.41, 4.51, 50.4], [0.35, 4.25, 50.42], [2.44, 7.28, 50.39], [-1.22, 7.66, 50.38], [-7.0, 7.05, 49.23], [-4.8, 7.86, 49.22], [-2.64, 10.9, 49.2], [-4.84, 10.2, 49.19], [-1.57, 10.14, 47.26], [0.65, 1.68, 47.26], [2.81, 4.75, 47.24], [-3.74, 7.11, 47.23], [-4.84, 10.14, 45.3], [-2.63, 10.92, 45.28], [-4.81, 7.83, 45.27], [-7.0, 7.11, 45.26], [-3.76, 7.06, 43.33], [2.81, 4.76, 43.32], [0.63, 1.67, 43.31], [-1.57, 10.18, 43.29], [-7.01, 7.07, 41.36], [-4.8, 7.84, 41.35], [-2.63, 10.91, 41.33], [-4.83, 10.19, 41.32], [-1.57, 10.15, 39.39], [0.64, 1.69, 39.37], [2.81, 4.76, 39.36], [-3.74, 7.12, 39.35], [-4.83, 10.16, 37.41], [-2.61, 10.93, 37.4], [-4.8, 7.85, 37.39], [-7.0, 7.13, 37.37], [-3.73, 7.09, 35.44], [2.83, 4.79, 35.43], [0.65, 1.7, 35.42], [-1.55, 10.21, 35.4], [-6.99, 7.1, 33.47], [-4.78, 7.87, 33.45], [-2.61, 10.94, 33.44], [-4.81, 10.22, 33.43], [-1.55, 10.15, 31.5], [0.64, 1.74, 31.55], [2.8, 4.8, 31.53], [-3.75, 7.17, 31.34], [-4.92, 10.44, 29.49], [-2.63, 10.96, 29.55], [-4.96, 8.08, 29.38], [-7.09, 7.15, 29.54], [-3.38, 6.97, 28.08], [2.37, 3.88, 26.62], [-0.06, 1.58, 28.02], [-1.48, 10.19, 27.65], [0.95, 1.43, 50.4], [-4.01, 7.33, 50.42], [-1.91, 10.35, 50.39], [3.13, 4.58, 50.38]], "largest_force_eV_per_A": 0.077}, "notes_on_the_results": {"warnings": ["Alone, the slab of Si₃Ge has states deep in its gap, as a face that isn't fully reconstructed does. Its bare levels, the dipole and the work may therefore be far from a real surface's, and so may the line-up where the crystals hardly bond.", "The joined cell has rearranged, moving an atom of F in BaF₂ by 1.8 Å and an atom of Ge in Si₃Ge by 1.4 Å, and another search could end elsewhere."]}, "run_times": ["structure search with the learned potential PET-MAD and D3 (185 atoms): 489 s on 16 vCPUs (AMD EPYC).", "r²SCAN+rVV10 potentials and edges of a bulk crystal in our DFT code, 2 runs (3 to 4 atoms): 4 to 10 s each on 16 vCPUs (AMD EPYC).", "HSE06 band edges of a bulk crystal in our DFT code, 2 runs (3 to 4 atoms): 6 to 7 s each on 16 vCPUs (AMD EPYC).", "r²SCAN+rVV10 relaxation of a slab in our DFT code, 3 runs (81 to 185 atoms): 43 to 740 s each on 16 vCPUs (AMD EPYC, Intel Xeon).", "r²SCAN+rVV10 single point of a slab in our DFT code, 3 runs (81 to 185 atoms): 38 to 194 s each on 16 vCPUs (AMD EPYC, Intel Xeon)."]}